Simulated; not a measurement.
{"series": "Wet etching by H₃O⁺ (hydrolysis), with 3 further water molecules: Si(NH₂)₃ bound to N", "what_changes": "the group that leaves", "about": "These values are gathered from the members' own records, and the series may have further members that aren't given here. A pair of members is compared in the methods that have both. The methods disagree on it if two put it in opposite orders, each by more than any stated margin, and it's otherwise too close to tell if one is within that margin. Signs are counted likewise. A percentage is null where the mean size is within the margin. Agreement between methods doesn't show that they're right.", "quantities": [{"quantity": "the free-energy barrier at 25 °C, in kJ/mol, as the largest rise from the separate reactants, their complex or an intermediate", "methods_and_checks": ["Each cluster is a free molecule, whose name gives the bond that breaks after a dash, or as atoms 1 and 2 of its SMILES, and one step's rate isn't a film's etch rate. The functionals' values are def2-TZVPD single points by PySCF 2.15.1, in SMD water unless another continuum is named, on B3LYP-D4's structures, which a learned potential proposed, and with B3LYP-D4's vibrations. Any CCSD(T) is Psi4 1.11's DLPNO, with MP2's correction to the basis limit and ωB97M-V's solvation. The separate reactants are the cluster alone, and the etchant with its waters, each at 1 mol/L but for water, which is pure. Every method's barrier is along the path whose top is the lowest found by ωB97M-V, though it may start from a minimum beside that path, and every method's highest free energy is on that same path, which needn't be the lowest by the other methods. These calculations missed their check against measurements. ωB97M-V's barriers are 13 kJ/mol (17%) off on average for molecules in water, and order 49 of 53 clearly different pairs rightly, but its differences are about as far off as the measured ones are large. Against films' etch rates it's 27 kJ/mol (30%) off for Si, Ge and their compounds, and 44 (54%) too low for metals' oxides. It orders only 24 of 35 clear pairs of films rightly, and wrongly makes nitride faster than silica in dilute HF, and Ge slower than Si in H₂O₂.", "Water's own path also runs in such a bath, so a barrier above water's doesn't mean that this etchant slows the step."]}, {"quantity": "the path's highest free energy above the separate reactants at 25 °C, in kJ/mol", "methods_and_checks": ["Each cluster is a free molecule, whose name gives the bond that breaks after a dash, or as atoms 1 and 2 of its SMILES, and one step's rate isn't a film's etch rate. The functionals' values are def2-TZVPD single points by PySCF 2.15.1, in SMD water unless another continuum is named, on B3LYP-D4's structures, which a learned potential proposed, and with B3LYP-D4's vibrations. Any CCSD(T) is Psi4 1.11's DLPNO, with MP2's correction to the basis limit and ωB97M-V's solvation. The separate reactants are the cluster alone, and the etchant with its waters, each at 1 mol/L but for water, which is pure. Every method's barrier is along the path whose top is the lowest found by ωB97M-V, though it may start from a minimum beside that path, and every method's highest free energy is on that same path, which needn't be the lowest by the other methods. These calculations missed their check against measurements. ωB97M-V's barriers are 13 kJ/mol (17%) off on average for molecules in water, and order 49 of 53 clearly different pairs rightly, but its differences are about as far off as the measured ones are large. Against films' etch rates it's 27 kJ/mol (30%) off for Si, Ge and their compounds, and 44 (54%) too low for metals' oxides. It orders only 24 of 35 clear pairs of films rightly, and wrongly makes nitride faster than silica in dilute HF, and Ge slower than Si in H₂O₂.", "Water's own path also runs in such a bath, so a barrier above water's doesn't mean that this etchant slows the step."], "members": [{"member": "Si(NH₂)₃–NH₂", "ωB97M-V": -3.5, "PBE0-D3(BJ)": -6.1, "r²SCAN-D4": -6.4, "LC-ωPBE-D3(BJ)": -3.6, "CCSD(T)": 1.3, "ωB97M-V in C-PCM": -5.2}, {"member": "Si(NH₂)₃–NHSiH₃", "ωB97M-V": 1.2, "PBE0-D3(BJ)": -4.2, "r²SCAN-D4": -4.4, "LC-ωPBE-D3(BJ)": -4.1, "ωB97M-V in C-PCM": 1.7}, {"member": "Si(NH₂)₃–N(SiH₃)₂", "ωB97M-V": 8.0, "PBE0-D3(BJ)": -3.9, "r²SCAN-D4": -3.6, "LC-ωPBE-D3(BJ)": -0.2, "CCSD(T)": 14.3, "ωB97M-V in C-PCM": 7.8}, {"member": "Si(NH₂)₃–NHSi(NH₂)₃", "ωB97M-V": -10.4, "PBE0-D3(BJ)": -16.3, "r²SCAN-D4": -15.5, "LC-ωPBE-D3(BJ)": -13.9, "ωB97M-V in C-PCM": -6.4}, {"member": "Si(NH₂)₃–NHSi(OH)₃", "ωB97M-V": 2.2, "PBE0-D3(BJ)": -5.4, "r²SCAN-D4": -6.5, "LC-ωPBE-D3(BJ)": -2.6, "ωB97M-V in C-PCM": -3.9}, {"member": "Si(NH₂)₃–NHSiF₃", "ωB97M-V": 4.6, "PBE0-D3(BJ)": 4.1, "r²SCAN-D4": 3.3, "LC-ωPBE-D3(BJ)": 5.4, "ωB97M-V in C-PCM": 3.6}, {"member": "Si(NH₂)₃–NHSi(CH₃)₃", "ωB97M-V": -2.2, "PBE0-D3(BJ)": -7.8, "r²SCAN-D4": -13.3, "LC-ωPBE-D3(BJ)": -8.1, "ωB97M-V in C-PCM": -0.5}, {"member": "Si(NH₂)₃–NHCH₃", "ωB97M-V": -9.6, "PBE0-D3(BJ)": -12.8, "r²SCAN-D4": -14.2, "LC-ωPBE-D3(BJ)": -11.9, "ωB97M-V in C-PCM": -9.1}, {"member": "Si(NH₂)₃–N(CH₃)₂", "ωB97M-V": -9.2, "PBE0-D3(BJ)": -14.1, "r²SCAN-D4": -17.7, "LC-ωPBE-D3(BJ)": -14.5}, {"member": "Si(NH₂)₃–N(CH₃)SiH₃", "ωB97M-V": 4.1, "PBE0-D3(BJ)": -4.3, "r²SCAN-D4": -8.6, "LC-ωPBE-D3(BJ)": -1.7, "ωB97M-V in C-PCM": 7.9}, {"member": "Si(NH₂)₃–NHBH₂", "ωB97M-V": 18.7, "PBE0-D3(BJ)": 11.3, "r²SCAN-D4": -1.2, "LC-ωPBE-D3(BJ)": 7.1, "CCSD(T)": 24.8, "ωB97M-V in C-PCM": 32.2}]}]}